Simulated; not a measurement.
{"formula": "CsCmS2", "space_group": "R-3m", "property": "effective masses", "method": {"name": "r²SCAN+rVV10 without spin–orbit coupling or phonons, as the bare bands' conductivity masses, averaged over each edge's carriers at 300 K", "program": "The DFT code and BoltzTraP2 26.3.1", "known_error": "We have no test on magnets or on f bands, whose masses depend strongly on the functional."}, "notes": ["A carrier's mass is the harmonic mean over directions.", "The distance to the next band is the least at one k-point, among the states within 0.1 eV of the edge.", "The masses are averaged over magnetic domains.", "The moments are held in their order, which a real crystal may have lost at 300 K. Another order, even of nearly the same energy, can halve or double a heavy mass.", "In reality an actinide's 5f bands are much changed by spin–orbit coupling and by correlation, which are left out, so the figures for any edge that is made of them are only a rough guide.", "The remaining notes are on the crystal's structure and ground state.", "Nearly all the compounds of Cm from which the hull is built are copies of like elements' compounds, so a missing competing phase is likelier than usual.", "A non-collinear magnetic order, of which none was calculated, may be lower.", "The gap in r²SCAN+rVV10 is typically 20 to 30% too narrow, by our tests.", "With spin–orbit coupling a gap in r²SCAN+rVV10 is usually too narrow, so it needn't be nearer the real one than the gap without.", "r²SCAN+rVV10 can choose the wrong magnetic order, or give one to a crystal that really has none."], "structure": {"cell": {"a": 4.146, "c": 24.111}, "sites": [["Cs", "3a", 0, 0, 0], ["Cm", "3b", 0, 0, 0.5], ["S", "6c", 0, 0, 0.2286]], "relaxed_in": "r²SCAN+rVV10", "starting_structure": "a guess, made by putting other elements into another crystal's structure, with its cell estimated from like compounds, by learned potentials and a fit to DFT's volumes"}, "values": {"electron_mass_mₑ": 0.53, "electron_masses_by_direction_mₑ": {"in the ab plane": 0.49, "along c": 0.62}, "electron_density_of_states_mass_mₑ": 0.91, "effective_density_of_conduction_states_at_300_K_per_cm3": 2.2e+19, "distance_to_the_next_conduction_band_of_its_spin_eV": 0.34, "hole_mass_mₑ": 1.1, "hole_masses_by_direction_mₑ": {"in the ab plane": 0.76, "along c": 15}, "hole_density_of_states_mass_mₑ": 2.1, "effective_density_of_valence_states_at_300_K_per_cm3": 7.4e+19, "distance_to_the_next_valence_band_of_its_spin_eV": 0.04}, "ground_state": {"method": "r²SCAN+rVV10", "program": "dft", "energy_above_hull_meV_per_atom": 0, "magnetic_order": "antiferromagnetic"}, "notes_on_the_results": {"notes": ["The magnetic cell is twice as large as the crystal's primitive cell. That folds the bands, so the next band can be the same one, brought from another wavevector."]}, "run_times": {"this_property": ["r²SCAN+rVV10 single point with band energies, 7 runs (8 atoms, 196 k-points, spin-polarised): from 22 s (bands at 1 k-point) to 64 s (bands at 261 k-points) on 16 vCPUs, summing to 5.5 min.", "BoltzTraP2, band interpolation and Boltzmann transport (8 atoms, 10 bands, 602 irreducible k-points): 39 s on 4 vCPUs (AMD EPYC).", "Together these used 90 vCPU-minutes."]}}